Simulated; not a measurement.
{"formula": "Ba3Y2WO9", "space_group": "P-3m1", "property": "orbital make-up of the electronic states", "method": {"name": "r²SCAN, with Löwdin's projections of the states", "program": "our DFT code", "known_error": "In our tests on 61 crystals, our DFT code and VASP agreed within 0.05 eV on a centre and 1 point on a share nine times in ten, but another choice of orbitals often changes a share by 10 to 60% of itself, and typically moves a centre by 0.1 eV, or by 0.3 for an early metal's d and 0.7 for a metal's p."}, "notes": ["Our DFT code projects the states on free atoms' orbitals, made orthogonal by Löwdin's method, and our own script averages over energy, so counts and shares are approximate.", "A shell's centre is the mean energy of the middle 80% of its filled states, over all its element's atoms, and its marks are the means around their 10% and 90% points. Its count includes its share of the bonds, so a formally empty shell has one too.", "What a shell has below the lowest energy that is counted, as in the 2s bands of N, O and F, is left out, so its count can be short.", "Energies are from the valence-band top, and states are counted down to −12 eV, or −17 for Ba 5p. A shell may have gaps between its marks, so its centre is a mean and needn't be a level. Weight in a distant band can pull a mark far out, and the centre too.", "The shares of the highest filled and the lowest empty state are means over any states that are degenerate with them. Those within 0.3 eV can differ, since a flatter band nearby can outweigh that state.", "The rest of the states lies in shells that aren't named, such as most elements' outer s, or in no orbital, as between the atoms. Most metals' empty p shells aren't projected on, so their neighbours' counts and shares take in part of that weight.", "The empty d shell of Ba is projected on for the shares, and not for the counts.", "The d shells of Ba and Y are wide enough to take in part of the neighbours' states, so their weight in the filled states can be too high.", "These states are calculated without spin–orbit coupling, which would split Ba 5p and W 5d.", "The remaining notes are on the crystal's structure and ground state.", "The gap in r²SCAN is typically 20 to 30% too narrow, by our tests."], "values": {"filled_shells": {"Ba 5p": {"electrons_per_atom": 5.9, "centre_eV": -11.16, "lower_mark_eV": -11.4, "upper_mark_eV": -10.7}, "Y 4d": {"electrons_per_atom": 1.3, "centre_eV": -2.18, "lower_mark_eV": -6.0, "upper_mark_eV": -1.0}, "W 5d": {"electrons_per_atom": 3.1, "centre_eV": -4.38, "lower_mark_eV": -4.8, "upper_mark_eV": -3.9}, "O 2p": {"electrons_per_atom": 5.1, "centre_eV": -1.84, "lower_mark_eV": -4.4, "upper_mark_eV": -0.5}}, "shares_within_0.3_eV_of_the_valence_band_top_percent": {"O 2p": 94, "Ba 5d": 3, "Y 4d": 1, "the rest": 2}, "shares_within_0.3_eV_of_the_conduction_band_bottom_percent": {"W 5d": 57, "O 2p": 19, "Y 4d": 11, "Ba 5d": 9, "the rest": 4}, "shares_of_the_highest_filled_state_percent": {"O 2p": 98, "the rest": 2}, "shares_of_the_lowest_empty_state_percent": {"W 5d": 53, "Y 4d": 19, "O 2p": 15, "Ba 5d": 8, "the rest": 6}}, "structure": {"cell": {"a": 6.041, "c": 7.373}, "sites": [["Ba", "1a", 0, 0, 0], ["Ba", "2d", "1/3", "2/3", 0.3137], ["Y", "2d", "1/3", "2/3", 0.8285], ["W", "1b", 0, 0, 0.5], ["O", "3e", 0.5, 0, 0], ["O", "6i", 0.1511, 0.8489, 0.6496]], "relaxed_in": "r²SCAN", "starting_structure": "a guess, made by putting other elements into another crystal's structure, and relaxing or resizing it with learned potentials"}, "ground_state": {"method": "r²SCAN", "program": "our DFT code", "energy_above_hull_meV_per_atom": 0, "magnetic_order": "none"}, "notes_on_the_results": {"notes": ["The highest energy at which Ba 5p holds most of the states is −10.86 eV, and the next band begins 5.95 eV above that."]}, "run_times": {"this_property": ["Our DFT code, r²SCAN single point with density of states, 2 runs (15 atoms, 100 k-points, 968-point k-mesh for the density of states): 17 to 18 s each on 16 vCPUs (AMD EPYC).", "Of these, the runs added for the analysis of the shells (methods run: r²SCAN) used 4.8 vCPU-minutes.", "Of these, the runs added for the analysis of the band edges (methods run: r²SCAN) used 4.5 vCPU-minutes.", "A calculation may also rest on runs that weren't added for it."]}}